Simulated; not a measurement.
{"title": "Diffusion of Ti through NiSi, as an interstitial", "series": ["Guests in NiSi, between the sites", "Ti in silicides, between the sites"], "method": "Plane-wave PAW DFT in our DFT code, in a neutral periodic cell of the ideal crystal, of fixed size, at 0 K, with no zero-point energy or spin–orbit coupling. The learned potential PET-MAD-S 1.6 proposed starting structures, and gives none of the values. r²SCAN relaxed them with quicker settings: a 2×2×2 k-mesh, a smearing of 0.2 eV, coarser grids, larger cores for a host's late metals, and plane waves that fade out around 390 eV. r²SCAN's energies are single points at those structures, on a 6×6×6 mesh (interpolated from a coarser one) with that cutoff at 510 eV and a search for lower electronic and magnetic states, and are extrapolated from a smearing of 0.1 eV to none. PBEsol, RPBE and optB86b-vdW gave single points on the coarse mesh, with spin only where r²SCAN has moments and with those structures stretched to each one's own lattice, and take r²SCAN's correction for the mesh.", "search": "The potential found 33 forms and tried 96 paths between them. r²SCAN then made 29 relaxations, screened the saddles that could matter by single points, and made 33 climbing-image elastic bands, from bent starts. No saddle's vibrations were calculated. The search lets the guest push out a host atom that stays near, but adds no other defect to the ideal crystal. This is diffusion through the perfect lattice, while in a real film grain boundaries are often much faster.", "definitions": "The migration barrier is the highest saddle of the lowest path found on which the guest can travel without end, over the defect's lowest form. The highest saddle over the guest's own element is the solution energy plus the barrier. The guest comes from hexagonal close-packed Ti. A relaxation volume is by how much the defect would swell the crystal at a fixed shape (which the bulk modulus also assumes), and directions are on the conventional cell's three axes.", "known_errors": "Interstitials' barriers in compounds haven't been checked against measurements. In tests, a final mesh 1.6 times as dense moved 9 barriers by 0.01 eV on average (0.4% of their size, and 0.03 eV at most), and 21 vacancies' formation energies by 0.03 eV on average (1.4% of their size, and 0.13 eV at most). Cells of twice the size moved 14 barriers by 0.09 eV on average (3.0% of their size, and 0.39 eV at most), and 12 vacancies' formation energies by 0.07 eV on average (2.3% of their size, and 0.29 eV at most). VASP in our DFT code's place moved 7 barriers by 0.01 eV on average (0.3% of their size, and 0.02 eV at most), and 4 vacancies' formation energies by 0.01 eV on average (0.3% of their size, and 0.02 eV at most). The search can miss a lower path or form. Of 53 routes that a test searched again, twice as hard and with other potentials, 4 ended with a saddle or a resting form over 0.1 eV lower, and 2 with one that much higher, by up to 23% of the barrier. ", "host": {"name": "NiSi", "structure": "MnP type", "space_group": "Pnma (62)", "r²SCAN lattice constants, Å": [5.113, 3.343, 5.57], "r²SCAN bulk modulus, GPa": 182, "supercell": "96 sites, at least 11.14 Å from their images", "formation energy, eV per atom": {"r²SCAN": -0.47, "PBEsol": -0.59, "RPBE": -0.46, "optB86b-vdW": -0.49}, "r²SCAN mean Bader charges, e": {"Ni": -0.53, "Si": 0.53}, "r²SCAN chemical potentials, in eV from the pure elements'": {"Ni-rich": {"Ni": 0.0, "Si": -0.95}, "Si-rich": {"Ni": -0.95, "Si": 0.0}}}, "values": {"migration barrier, eV": {"r²SCAN": 2.29, "PBEsol": 2.25, "RPBE": 2.17, "optB86b-vdW": 2.35}, "solution energy, eV": {"r²SCAN": 1.81, "PBEsol": 1.81, "RPBE": 1.61, "optB86b-vdW": 1.66}, "highest saddle over the guest's own element, eV": {"r²SCAN": 4.1, "PBEsol": 4.06, "RPBE": 3.78, "optB86b-vdW": 4.01}, "directions": "That barrier is for travel along [0 1 0] or any equivalent.", "migration barrier within the (0 0 1) plane or any equivalent, eV": {"r²SCAN": 2.37, "PBEsol": 2.46, "RPBE": 2.19, "optB86b-vdW": 2.35}, "migration barrier in all three dimensions, eV": {"r²SCAN": 2.41, "PBEsol": 2.46, "RPBE": 2.23, "optB86b-vdW": 2.39}, "with the guest never resting on a host atom's site": {"lowest such form over the lowest of all, eV": {"r²SCAN": 1.33, "PBEsol": 1.35, "RPBE": 1.31, "optB86b-vdW": 1.36}, "migration barrier from that form, eV": {"r²SCAN": 0.96, "PBEsol": 0.9, "RPBE": 0.9, "optB86b-vdW": 1.04}}, "agreement": "r²SCAN, PBEsol, RPBE and optB86b-vdW put the migration barrier from 2.17 to 2.35 eV, a spread of 8% of r²SCAN's value."}, "rates": {"about": "Each is log₁₀ of a rate in s⁻¹, as ν exp(−E/kT) with that functional's energy. ν is 1.6 THz, the frequency in a sine-shaped well of the limiting hop's r²SCAN height, length and mass. That leaves out the entropy and the number of equivalent hops, which can add two or more decades, and an error of 0.1 eV is 0.75 decades at 400 °C.", "one interstitial's passages over the highest saddle": {"100 °C": {"r²SCAN": -18.7, "PBEsol": -18.1, "RPBE": -17.1, "optB86b-vdW": -19.5}, "400 °C": {"r²SCAN": -4.9, "PBEsol": -4.6, "RPBE": -4.0, "optB86b-vdW": -5.4}, "800 °C": {"r²SCAN": 1.5, "PBEsol": 1.7, "RPBE": 2.0, "optB86b-vdW": 1.2}}}, "the lowest form, in r²SCAN": {"form": "The guest is on a site of Ni, 0.26 Å from its centre. An atom of Ni (2.5 Å from the guest) lies off the sites, 2.13 Å from an atom of Si.", "guest's nearest atoms' distances, Å": {"Si": [2.46, 2.48, 2.49, 2.51, 2.55, 2.6], "Ni": [2.46, 2.58, 2.6, 2.71, 2.89, 3.19]}, "guest's Bader charge, e": 1.3, "guest's Bader volume, Å³": 9.1, "guest's moment, μB": 0.0, "relaxation volume, Å³": 20.9, "atoms around the guest (x y z from it, Å)": "Si 1.63 -1.80 -0.42; Ni -1.76 1.68 -0.38; Si -1.90 -0.12 -1.58; Si -1.08 -1.60 1.58; Si 1.62 1.86 -0.41; Si 0.73 0.05 2.44; Ni 2.44 0.04 0.84; Ni -0.19 -1.69 -1.96; Si -1.04 1.70 1.67; Ni -0.08 1.83 -2.00; Ni -2.74 -0.08 0.91; Ni -0.12 -3.18 0.22; Si 0.75 0.05 -3.12; Ni -0.08 3.36 0.25"}, "the highest saddle, in r²SCAN": {"on a hop in which": "an atom of Si moves 1.78 Å, the guest moves 1.78 Å and an atom of Si moves 1.21 Å", "guest's nearest atoms' distances, Å": {"Ni": [2.32, 2.32, 2.83, 2.83, 2.89, 2.89], "Si": [2.32, 2.32, 2.7, 2.7, 2.94, 2.94]}, "guest's Bader charge, e": 1.23, "guest's Bader volume, Å³": 9.6, "guest's moment, μB": 0.0, "relaxation volume, Å³": 20.3, "atoms around the guest (x y z from it, Å)": "Ni 0.03 -1.03 2.08; Ni -0.03 1.03 -2.08; Si -1.32 0.86 1.70; Si 1.32 -0.86 -1.70; Si 0.85 2.52 -0.48; Si -0.85 -2.52 0.48; Ni 2.50 -0.82 1.02; Ni -2.50 0.82 -1.02; Ni 2.51 0.93 -1.09; Ni -2.51 -0.93 1.09; Si 1.61 0.80 2.33; Si -1.61 -0.80 -2.33; Ni 0.06 2.58 1.73; Ni -0.06 -2.58 -1.73"}, "path": {"about": "Energies here are r²SCAN's with the quicker settings, over form A, which is the lowest with the final ones. These hops can be repeated without end, and each round advances the guest by 1.67 Å along [0 1 0] on average.", "forms": {"A": {"energy, eV": 0.0, "form": "The guest is on a site of Ni, 0.26 Å from its centre. An atom of Ni (2.5 Å from the guest) lies off the sites, 2.13 Å from an atom of Si."}, "B": {"energy, eV": 2.2, "form": "The guest lies off the sites, 0.86 Å from the nearest. Empty or shared site: Si (0.9 Å from the guest). An atom of Si (2.4 Å from the guest) lies off the sites, 2.27 Å from an atom of Ni."}}, "hops": [{"from": "B", "to": "B", "in which": "an atom of Si moves 1.78 Å, the guest moves 1.78 Å and an atom of Si moves 1.21 Å", "top, eV": 2.34}]}, "run_times": ["r²SCAN relaxation of the perfect supercell, in our DFT code (96 atoms): 26 s on 16 vCPUs (AMD EPYC).", "r²SCAN single points at the full cutoff, on the fine mesh with a search for lower electronic states, and on the coarse mesh, in our DFT code, 10 runs (96 to 97 atoms): 836 to 2,466 s each on 16 vCPUs (AMD EPYC, Intel Xeon).", "single points in PBEsol, RPBE, optB86b-vdW, in our DFT code, 2 runs (96 to 97 atoms): 66 to 1,202 s each on 8 vCPUs (AMD EPYC, Intel Xeon).", "relaxations of a reference crystal or molecule in each functional, in our DFT code, 8 runs (1 to 8 atoms): 6 to 66 s each on 8 vCPUs (AMD EPYC).", "a search for forms and paths with the learned potential PET-MAD-S 1.6, which only proposes structures (97 atoms): 1,929 s on 8 vCPUs (AMD EPYC).", "a stretch of the search for the lowest path, which is many r²SCAN relaxations and elastic bands, in our DFT code, 4 runs (97 atoms): 1,577 to 3,018 s each on 16 vCPUs (AMD EPYC)."]}